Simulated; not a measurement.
{"formula": "Zr4Ru7P6", "space_group": "Im-3m", "property": "Bader charges", "method": {"name": "r²SCAN, with Bader's analysis of the density", "program": "our DFT code", "known_error": "In our tests on over 100 crystals, our DFT code's and VASP's mean charges of an element differed by 0.01 e in the median, and by about 0.3 e at most, in perchlorates, where our DFT code's match a calculation with all the electrons."}, "notes": ["Sites are numbered by element in the order of the structure's list, and are given only where an element's atoms differ by 0.05 e or more.", "A Bader charge is not an oxidation state: in a salt it's usually smaller, and in an alloy it also counts how the atoms share the space.", "Our own script averages the atoms' charges, and gives any maximum of the density on a bond between two like atoms of a non-metal or metalloid to those atoms.", "Electrons between the atoms, as in an electride, count as an atom's unless the density has a maximum there."], "values": {"mean_charges_e": {"Zr": 1.8, "Ru": -0.37, "P": -0.77}, "charges_of_unlike_sites_e": {"Ru1": -0.02, "Ru2": -0.42}, "mean_basin_volumes_Å3": {"Zr": 12.4, "Ru": 15.3, "P": 15.6}}, "structure": {"cell": {"a": 7.938}, "sites": [["Zr", "8c", 0.25, 0.25, 0.25], ["Ru", "2a", 0, 0, 0], ["Ru", "12d", 0.25, 0, 0.5], ["P", "12e", 0.3201, 0, 0]], "relaxed_in": "r²SCAN", "starting_structure": "a guess, made by putting other elements into a known structure and scaling its cell"}, "ground_state": {"method": "r²SCAN", "program": "our DFT code", "energy_above_hull_meV_per_atom": 40, "magnetic_order": "none"}, "run_times": {"this_property": ["Our DFT code, r²SCAN single point with Bader charges (17 atoms, 7×7×7 k-mesh): 43 s on 4 vCPUs (Intel Xeon)."]}}